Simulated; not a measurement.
{"material": "amorphous As₂₂Se₄₀.₆Te₃₇.₄", "family": "chalcogenide glasses", "design": {"Ge": 0, "As": 22, "Sb": 0, "Si": 0, "Ga": 0, "chalcogens": {"Se": 52, "Te": 48}}, "nominal_atomic_percent": {"As": 22, "Se": 40.56, "Te": 37.44}, "method": "One small cell of this glass, which a learned potential quenched from the melt. r²SCAN-D3 in the DFT code relaxed the atoms without spin, in a cell whose volume the potential had set, and HSE06 was run on the result. A gap lies between a cell's highest filled and lowest empty levels at Γ. The gap without tail states leaves about four orbitals per hundred atoms out of each band. The formation energy is from the elements' crystals, with no correction. The quench is many orders of magnitude faster than any real melt's, and the glass has no hydrogen or pores, so a deposited film may be denser or lighter. This composition may crystallise or unmix when it is really melted. In tests r²SCAN-D3 lowered the potential's resting cells by 20 to 75 meV/atom, so the potential's structures are approximate.", "check_against_measurements": "None of these values has been checked against measurements.", "atoms_in_the_cell": {"As": 18, "Se": 33, "Te": 31}, "shows_crystalline_order": false, "formation_energy_ev_per_atom": 0.043, "r2scan_gap_ev": 0.368, "r2scan_gap_without_tail_states_ev": 1.119, "hse06_gap_ev": 0.612, "hse06_gap_without_tail_states_ev": 1.543, "relaxation": {"converged": true, "steps": 23, "energy_change_ev": -3.444, "largest_force_left_ev_per_angstrom": 0.05}, "structure_from_the_learned_potential": {"cubic_cell_side_angstrom": 13.886, "positions_angstrom": {"As": [[9.393, 0.813, 7.383], [3.52, 6.634, 5.432], [5.344, 4.089, 0.779], [5.626, 13.527, 7.972], [12.85, 0.988, 2.465], [5.334, 6.28, 11.782], [1.274, 10.661, 13.571], [1.368, 12.724, 10.356], [9.244, 9.611, 6.186], [6.361, 11.366, 4.247], [5.806, 4.195, 4.131], [13.867, 11.863, 3.616], [1.465, 2.349, 11.974], [7.322, 0.054, 11.104], [8.953, 12.261, 0.061], [10.637, 6.44, 7.908], [9.722, 7.245, 10.128], [3.218, 4.059, 9.357]], "Se": [[5.293, 6.469, 0.301], [6.686, 1.127, 13.196], [7.244, 4.789, 11.51], [9.37, 9.55, 9.557], [7.981, 12.797, 8.097], [6.839, 9.74, 5.971], [10.916, 4.897, 1.312], [12.587, 12.596, 1.698], [13.876, 8.868, 0.561], [5.101, 13.444, 10.322], [9.92, 10.064, 3.88], [10.621, 1.467, 3.308], [13.825, 0.206, 4.551], [3.023, 8.948, 5.094], [12.333, 8.149, 7.788], [7.859, 2.28, 6.199], [4.336, 6.896, 7.73], [5.737, 6.595, 4.427], [3.705, 3.158, 11.546], [10.617, 10.519, 13.698], [7.299, 4.054, 2.218], [10.443, 0.105, 13.14], [2.27, 11.804, 2.679], [1.082, 5.145, 9.957], [3.409, 9.574, 13.107], [7.759, 11.709, 11.933], [4.332, 11.475, 7.478], [6.405, 8.473, 11.681], [1.29, 3.013, 0.404], [9.036, 7.196, 6.261], [3.864, 3.958, 2.719], [13.231, 0.149, 10.155], [2.326, 2.043, 8.328]], "Te": [[0.255, 10.454, 11.151], [11.378, 12.29, 9.751], [3.036, 0.369, 2.374], [6.828, 9.106, 9.239], [2.785, 2.718, 5.887], [2.236, 12.663, 6.597], [2.129, 7.163, 11.155], [6.067, 9.575, 2.306], [6.121, 2.934, 7.983], [2.725, 8.564, 8.781], [12.336, 3.066, 6.612], [4.421, 0.653, 4.77], [0.457, 4.957, 6.388], [12.016, 3.575, 9.571], [13.081, 7.27, 5.451], [1.206, 5.551, 0.143], [0.324, 10.724, 7.239], [8.793, 12.347, 3.788], [11.831, 12.151, 7.033], [11.244, 3.869, 3.846], [1.62, 8.714, 2.794], [11.562, 4.7, 12.253], [8.993, 2.149, 13.591], [0.831, 6.03, 2.885], [9.656, 2.145, 9.697], [2.141, 13.76, 12.678], [10.635, 7.3, 2.146], [9.184, 8.435, 0.069], [7.35, 5.232, 8.989], [4.978, 11.226, 0.426], [12.004, 7.307, 11.477]]}}, "structure_relaxed_by_dft": {"cubic_cell_side_angstrom": 13.886, "positions_angstrom": {"As": [[9.349, 0.514, 7.664], [3.31, 6.643, 5.286], [5.979, 3.982, 0.433], [5.559, 13.638, 8.427], [12.935, 1.179, 2.796], [5.694, 6.218, 11.56], [1.173, 10.39, 13.382], [1.175, 13.044, 10.578], [8.943, 9.699, 5.851], [6.067, 11.516, 4.18], [5.36, 4.052, 3.78], [13.641, 11.83, 3.627], [1.62, 2.229, 12.018], [7.253, 13.815, 11.661], [9.177, 11.979, 0.241], [10.578, 6.732, 7.319], [9.826, 7.323, 9.659], [3.791, 3.817, 9.66]], "Se": [[5.612, 6.343, 0.072], [6.393, 0.485, 13.853], [7.601, 4.68, 11.215], [9.238, 9.606, 9.274], [7.794, 12.69, 8.386], [6.53, 9.548, 5.471], [11.107, 5.351, 1.779], [12.523, 12.944, 1.766], [13.808, 8.519, 0.268], [5.087, 13.292, 10.78], [9.713, 10.323, 3.615], [10.695, 1.845, 3.461], [13.604, 0.01, 4.862], [2.952, 8.948, 5.009], [11.857, 8.647, 6.81], [8.209, 2.082, 6.228], [4.436, 6.739, 7.515], [5.354, 6.44, 3.991], [3.95, 2.948, 11.891], [11.026, 10.434, 13.803], [7.375, 4.085, 2.432], [10.255, 0.159, 13.437], [2.109, 11.818, 2.898], [1.634, 4.883, 9.89], [3.381, 9.463, 13.173], [8.121, 11.587, 11.993], [4.449, 11.664, 7.605], [6.523, 8.491, 11.695], [0.718, 3.003, 0.214], [8.665, 7.25, 5.973], [4.001, 3.585, 1.783], [12.836, 0.102, 10.886], [2.756, 1.873, 8.574]], "Te": [[0.769, 10.475, 10.757], [11.306, 12.137, 10.055], [2.899, 0.335, 2.574], [6.663, 9.231, 9.274], [2.608, 2.743, 6.167], [2.368, 12.733, 6.512], [2.338, 6.989, 11.106], [6.183, 9.999, 2.066], [6.333, 3.084, 7.629], [3.2, 8.51, 8.842], [12.93, 3.017, 7.326], [4.344, 0.945, 4.879], [0.215, 5.51, 6.9], [10.973, 3.92, 9.122], [13.113, 7.189, 4.905], [0.566, 5.674, 13.788], [0.407, 10.804, 7.004], [8.554, 12.511, 4.243], [12.035, 12.399, 7.425], [11.528, 4.22, 4.037], [1.643, 8.65, 2.637], [12.294, 5.038, 11.809], [8.612, 1.503, 0.99], [1.225, 5.892, 2.902], [9.488, 1.766, 9.983], [2.043, 13.734, 12.997], [9.552, 7.343, 2.406], [9.539, 8.351, 13.773], [7.488, 5.325, 8.752], [4.856, 11.38, 0.092], [12.324, 7.464, 10.537]]}}, "run_times": ["a learned potential's quench at 0.5 K/ps in LAMMPS, 4 melts to a run, 4 runs (399 to 401 atoms): 5,835 to 5,928 s each on 4 vCPUs (AMD EPYC).", "a learned potential's quench of 6 small cells in LAMMPS (81 atoms): 198 s on 4 vCPUs (AMD EPYC).", "r²SCAN-D3 relaxation, 6 runs (81 to 82 atoms): 223 to 468 s each on 16 vCPUs (AMD EPYC).", "r²SCAN-D3 single point, 6 runs (81 to 82 atoms): 11 to 18 s each on 16 vCPUs (AMD EPYC, Intel Xeon).", "HSE06 single point, 6 runs (81 to 82 atoms): 31 to 87 s each on 16 vCPUs (AMD EPYC, Intel Xeon)."]}